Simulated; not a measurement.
{"title": "Diffusion of Os through V₂N, as an interstitial", "series": ["Guests in V₂N, between the sites", "Os in conducting nitrides, between the sites"], "method": "Plane-wave PAW DFT in our DFT code, in a neutral periodic cell of the ideal crystal, of fixed size, at 0 K, with no zero-point energy or spin–orbit coupling. The learned potential PET-MAD-S 1.6 proposed starting structures, and gives none of the values. r²SCAN relaxed them with quicker settings: a 2×2×2 k-mesh, a smearing of 0.2 eV, coarser grids, larger cores for a host's late metals, and plane waves that fade out around 390 eV. r²SCAN's energies are single points at those structures, on a 6×6×6 mesh (interpolated from a coarser one) with that cutoff at 570 eV and a search for lower electronic and magnetic states, and are extrapolated from a smearing of 0.1 eV to none. PBEsol, RPBE and optB86b-vdW gave single points on the coarse mesh, with spin only where r²SCAN has moments and with those structures stretched to each one's own lattice, and take r²SCAN's correction for the mesh.", "search": "The potential found 36 forms and tried 105 paths between them. r²SCAN then made 35 relaxations, screened the saddles that could matter by single points, and made 31 climbing-image elastic bands, from bent starts. No saddle's vibrations were calculated. The search lets the guest push out a host atom that stays near, but adds no other defect to the ideal crystal. This is diffusion through the perfect lattice, while in a real film grain boundaries are often much faster.", "definitions": "The migration barrier is the highest saddle of the lowest path found on which the guest can travel without end, over the defect's lowest form. The highest saddle over the guest's own element is the solution energy plus the barrier. The guest comes from hexagonal close-packed Os. A relaxation volume is by how much the defect would swell the crystal at a fixed shape (which the bulk modulus also assumes), and directions are on the conventional cell's three axes.", "known_errors": "Interstitials' barriers in compounds haven't been checked against measurements. In tests, a final mesh 1.6 times as dense moved 9 barriers by 0.01 eV on average (0.4% of their size, and 0.03 eV at most), and 21 vacancies' formation energies by 0.03 eV on average (1.4% of their size, and 0.13 eV at most). Cells of twice the size moved 14 barriers by 0.09 eV on average (3.0% of their size, and 0.39 eV at most), and 12 vacancies' formation energies by 0.07 eV on average (2.3% of their size, and 0.29 eV at most). VASP in our DFT code's place moved 7 barriers by 0.01 eV on average (0.3% of their size, and 0.02 eV at most), and 4 vacancies' formation energies by 0.01 eV on average (0.3% of their size, and 0.02 eV at most). The search can miss a lower path or form. Of 53 routes that a test searched again, twice as hard and with other potentials, 4 ended with a saddle or a resting form over 0.1 eV lower, and 2 with one that much higher, by up to 23% of the barrier. ", "host": {"name": "V₂N", "structure": "ε-Fe₂N type, a hexagonal metal with half its octahedral holes filled", "space_group": "P-31m (162)", "r²SCAN lattice constants, Å": [4.876, 4.876, 4.515], "r²SCAN bulk modulus, GPa": 287, "supercell": "108 sites, at least 10.75 Å from their images", "formation energy, eV per atom": {"r²SCAN": -1.1, "PBEsol": -1.12, "RPBE": -0.85, "optB86b-vdW": -1.09}, "r²SCAN mean Bader charges, e": {"V": 0.89, "N": -1.79}, "r²SCAN chemical potentials, in eV from the pure elements'": {"V-rich": {"V": 0.0, "N": -3.29}, "N-rich": {"V": -1.64, "N": 0.0}}}, "values": {"migration barrier, eV": {"r²SCAN": 2.31, "PBEsol": 2.17, "RPBE": 2.25, "optB86b-vdW": 2.12}, "solution energy, eV": {"r²SCAN": 5.45, "PBEsol": 5.62, "RPBE": 5.2, "optB86b-vdW": 5.31}, "highest saddle over the guest's own element, eV": {"r²SCAN": 7.76, "PBEsol": 7.79, "RPBE": 7.45, "optB86b-vdW": 7.43}, "directions": "That barrier is for travel within the (0 0 1) plane or any equivalent.", "migration barrier in all three dimensions, eV": {"r²SCAN": 3.03, "PBEsol": 2.95, "RPBE": 2.93, "optB86b-vdW": 2.92}, "agreement": "r²SCAN, PBEsol, RPBE and optB86b-vdW put the migration barrier from 2.12 to 2.31 eV, a spread of 8% of r²SCAN's value."}, "rates": {"about": "Each is log₁₀ of a rate in s⁻¹, as ν exp(−E/kT) with that functional's energy. ν is 2.8 THz, the frequency in a sine-shaped well of the limiting hop's r²SCAN height, length and mass. That leaves out the entropy and the number of equivalent hops, which can add two or more decades, and an error of 0.1 eV is 0.75 decades at 400 °C.", "one interstitial's passages over the highest saddle": {"100 °C": {"r²SCAN": -18.7, "PBEsol": -16.8, "RPBE": -17.9, "optB86b-vdW": -16.3}, "400 °C": {"r²SCAN": -4.8, "PBEsol": -3.8, "RPBE": -4.4, "optB86b-vdW": -3.5}, "800 °C": {"r²SCAN": 1.6, "PBEsol": 2.3, "RPBE": 1.9, "optB86b-vdW": 2.5}}}, "the lowest form, in r²SCAN": {"form": "The guest lies off the sites, 1.17 Å from the nearest. Empty or shared site: N (1.2 Å from the guest). An atom of N (3.3 Å from the guest) lies off the sites, 1.95 Å from an atom of V.", "guest's nearest atoms' distances, Å": {"V": [2.17, 2.2, 2.21, 2.67, 2.69, 2.71, 2.77, 2.77, 2.8]}, "guest's Bader charge, e": -1.74, "guest's Bader volume, Å³": 20.3, "guest's moment, μB": 0.0, "relaxation volume, Å³": 19.6, "atoms around the guest (x y z from it, Å)": "V 2.16 -0.18 0.13; V -1.34 1.73 -0.13; V -1.23 -1.83 0.12; V 0.70 1.35 -2.19; V 0.74 1.34 2.21; V 0.74 -1.44 -2.17; V -1.70 -0.08 -2.18; V 0.75 -1.48 2.22; V -1.73 -0.07 2.20; N -0.09 2.84 -1.13; N 2.46 1.40 1.21; N 2.47 -1.55 -1.14; V 1.56 2.73 0.01; N -0.08 -2.97 1.19; N -2.65 1.37 1.22; N -2.63 -1.50 -1.13; N -0.09 -0.07 3.28; V 1.53 -2.91 0.00; N -0.08 -0.07 -3.35; V -3.41 -0.04 0.01"}, "the highest saddle, in r²SCAN": {"on a hop in which": "an atom of V moves 1.22 Å and the guest moves 1.12 Å", "guest's nearest atoms' distances, Å": {"N": [2.11, 2.13], "V": [2.31, 2.32, 2.36, 2.46, 2.48]}, "guest's Bader charge, e": -0.83, "guest's Bader volume, Å³": 17.4, "guest's moment, μB": 0.0, "relaxation volume, Å³": 16.5, "atoms around the guest (x y z from it, Å)": "N 0.93 0.02 -1.89; N -1.53 1.40 0.47; V -1.14 0.60 -1.92; V 0.04 1.46 1.79; V 0.19 -1.57 1.76; V 1.81 -1.52 -0.69; V 1.89 1.42 -0.75; V -2.29 -0.04 1.58; N -1.55 -1.42 -1.92; V -0.69 -2.76 -0.65; V 2.48 -0.04 1.59; V -0.63 2.81 -0.61; N 0.94 -0.01 2.83; N 0.95 -2.88 0.48; V 0.16 -1.48 -2.93; N -1.50 -1.43 2.77; V -3.10 -1.41 -0.68"}, "path": {"about": "Energies here are r²SCAN's with the quicker settings, over form A, which is the lowest with the final ones. These hops can be repeated without end, and each round advances the guest by 2.44 Å along [1 0 0] on average.", "forms": {"A": {"energy, eV": 0.0, "form": "The guest lies off the sites, 1.17 Å from the nearest. Empty or shared site: N (1.2 Å from the guest). An atom of N (3.3 Å from the guest) lies off the sites, 1.95 Å from an atom of V."}, "B": {"energy, eV": 1.77, "form": "The guest lies off the sites, 1.04 Å from the nearest. Empty or shared site: V (1.0 Å from the guest). An atom of V (2.2 Å from the guest) lies off the sites, 1.95 Å from an atom of N."}, "C": {"energy, eV": 2.18, "form": "The guest is on a site of V, 0.69 Å from its centre. An atom of V (2.3 Å from the guest) lies off the sites, 2.05 Å from an atom of N."}}, "hops": [{"from": "B", "to": "C", "in which": "an atom of V moves 1.22 Å and the guest moves 1.12 Å", "top, eV": 2.26}, {"from": "C", "to": "B", "in which": "an atom of V moves 1.12 Å", "top, eV": 2.26}, {"from": "B", "to": "B", "in which": "the guest moves 1.36 Å and an atom of V moves 1.07 Å", "top, eV": 2.21}]}, "run_times": ["r²SCAN relaxation of the perfect supercell, in our DFT code (108 atoms): 55 s on 16 vCPUs (AMD EPYC).", "r²SCAN single points at the full cutoff, on the fine mesh with a search for lower electronic states, and on the coarse mesh, in our DFT code, 7 runs (108 to 109 atoms): 37 to 45 s each on one H100.", "single points in PBEsol, RPBE, optB86b-vdW, in our DFT code, 2 runs (108 to 109 atoms): 10 to 33 s each on one H100.", "relaxations of a reference crystal or molecule in each functional, in our DFT code, 8 runs (1 to 9 atoms): 5 to 78 s each on 8 vCPUs (AMD EPYC, AMD EPYC 9755).", "a search for forms and paths with the learned potential PET-MAD-S 1.6, which only proposes structures (109 atoms): 1,331 s on 8 vCPUs (Intel Xeon).", "a stretch of the search for the lowest path, which is many r²SCAN relaxations and elastic bands, in our DFT code (109 atoms): 795 s on one H100."]}